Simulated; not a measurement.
{"series": "Diffusion of P along the Σ13 (431)[-111] symmetric tilt boundary of metals", "what_changes": "the host", "about": "These values are gathered from the members' own records, and the series may have further members that aren't given here. A pair of members is compared in the methods that have both. The methods disagree on it if two put it in opposite orders, each by more than any stated margin, and it's otherwise too close to tell if one is within that margin. Signs are counted likewise. A percentage is null where the mean size is within the margin. Agreement between methods doesn't show that they're right.", "quantities": [{"quantity": "activation energy in the easiest direction, in eV", "methods_and_checks": ["r²SCAN forms and saddles in the DFT code, from a learned potential's search, with the other methods as single points on those structures, scaled to their own lattices. They're at 0 K, with one defect in a small periodic cell. Each activation energy counts from the lowest state in its own cell, so a boundary that binds the mover can have a higher one than the crystal and still carry more. H, B, C, N and O were made to travel only as interstitials. This sort missed its lab check, of activation energies in metals. Differences between guests in one metal were off by 0.41 eV, or 148% of their measured size. Differences between metals' self-diffusion were off by 0.50 eV, or 54% of their measured size. Most guests' measurements are of the triple product, which includes segregation, and were compared with the route's top over the guest in the perfect crystal. The median of three of our higher-energy boundaries stood for a polycrystal. Each was taken in its easiest direction, though a real polycrystal needs the harder ones too."], "members": [{"member": "Cu (fcc)", "r²SCAN": 1.29, "PBEsol": 1.35, "RPBE": 1.13}, {"member": "Mo (bcc)", "r²SCAN": 1.04, "PBEsol": 1.12, "RPBE": 0.94}], "agreement": {"margin": 0.05, "all methods": {"on_each_member's_sign": {"agree": 2, "disagree": 0}, "on_each_pair's_order": {"agree": 1, "disagree": 0}}, "PBEsol against r²SCAN": {"on_each_member's_sign": {"agree": 2, "disagree": 0}, "on_each_pair's_order": {"agree": 1, "disagree": 0}, "mean_difference": 0.07, "mean_absolute_difference_as_percent_of_the_mean_size": 6.0, "mean_absolute_difference_in_changes_between_members_as_percent_of_their_mean_size": 8.0}, "RPBE against r²SCAN": {"on_each_member's_sign": {"agree": 2, "disagree": 0}, "on_each_pair's_order": {"agree": 1, "disagree": 0}, "mean_difference": -0.13, "mean_absolute_difference_as_percent_of_the_mean_size": 11.2, "mean_absolute_difference_in_changes_between_members_as_percent_of_their_mean_size": 24.0}}}, {"quantity": "segregation energy of the lowest state, in eV (negative where it's bound)", "methods_and_checks": ["r²SCAN forms and saddles in the DFT code, from a learned potential's search, with the other methods as single points on those structures, scaled to their own lattices. They're at 0 K, with one defect in a small periodic cell. Each activation energy counts from the lowest state in its own cell, so a boundary that binds the mover can have a higher one than the crystal and still carry more. H, B, C, N and O were made to travel only as interstitials. This sort missed its lab check, of activation energies in metals. Differences between guests in one metal were off by 0.41 eV, or 148% of their measured size. Differences between metals' self-diffusion were off by 0.50 eV, or 54% of their measured size. Most guests' measurements are of the triple product, which includes segregation, and were compared with the route's top over the guest in the perfect crystal. The median of three of our higher-energy boundaries stood for a polycrystal. Each was taken in its easiest direction, though a real polycrystal needs the harder ones too."], "members": [{"member": "Cu (fcc)", "r²SCAN": -0.87, "PBEsol": -0.83, "RPBE": -0.77}, {"member": "Mo (bcc)", "r²SCAN": -1.5, "PBEsol": -1.38, "RPBE": -1.38}], "agreement": {"margin": 0.05, "all methods": {"on_each_member's_sign": {"agree": 2, "disagree": 0}, "on_each_pair's_order": {"agree": 1, "disagree": 0}}, "PBEsol against r²SCAN": {"on_each_member's_sign": {"agree": 2, "disagree": 0}, "on_each_pair's_order": {"agree": 1, "disagree": 0}, "mean_difference": 0.08, "mean_absolute_difference_as_percent_of_the_mean_size": 6.8, "mean_absolute_difference_in_changes_between_members_as_percent_of_their_mean_size": 12.7}, "RPBE against r²SCAN": {"on_each_member's_sign": {"agree": 2, "disagree": 0}, "on_each_pair's_order": {"agree": 1, "disagree": 0}, "mean_difference": 0.11, "mean_absolute_difference_as_percent_of_the_mean_size": 9.3, "mean_absolute_difference_in_changes_between_members_as_percent_of_their_mean_size": 3.2}}}, {"quantity": "activation energy in the easiest direction less the perfect crystal's, in eV", "methods_and_checks": ["r²SCAN forms and saddles in the DFT code, from a learned potential's search, with the other methods as single points on those structures, scaled to their own lattices. They're at 0 K, with one defect in a small periodic cell. Each activation energy counts from the lowest state in its own cell, so a boundary that binds the mover can have a higher one than the crystal and still carry more. H, B, C, N and O were made to travel only as interstitials. This sort missed its lab check, of activation energies in metals. Differences between guests in one metal were off by 0.41 eV, or 148% of their measured size. Differences between metals' self-diffusion were off by 0.50 eV, or 54% of their measured size. Most guests' measurements are of the triple product, which includes segregation, and were compared with the route's top over the guest in the perfect crystal. The median of three of our higher-energy boundaries stood for a polycrystal. Each was taken in its easiest direction, though a real polycrystal needs the harder ones too."], "members": [{"member": "Cu (fcc)", "r²SCAN": -0.21, "PBEsol": -0.29, "RPBE": -0.17}, {"member": "Mo (bcc)", "r²SCAN": -3.0, "PBEsol": -2.78, "RPBE": -2.68}], "agreement": {"margin": 0.05, "all methods": {"on_each_member's_sign": {"agree": 2, "disagree": 0}, "on_each_pair's_order": {"agree": 1, "disagree": 0}}, "PBEsol against r²SCAN": {"on_each_member's_sign": {"agree": 2, "disagree": 0}, "on_each_pair's_order": {"agree": 1, "disagree": 0}, "mean_difference": 0.07, "mean_absolute_difference_as_percent_of_the_mean_size": 9.3, "mean_absolute_difference_in_changes_between_members_as_percent_of_their_mean_size": 10.8}, "RPBE against r²SCAN": {"on_each_member's_sign": {"agree": 2, "disagree": 0}, "on_each_pair's_order": {"agree": 1, "disagree": 0}, "mean_difference": 0.18, "mean_absolute_difference_as_percent_of_the_mean_size": 11.2, "mean_absolute_difference_in_changes_between_members_as_percent_of_their_mean_size": 10.0}}}, {"quantity": "activation energy of that mover's dilute flux in the easiest direction less the perfect crystal's, in eV (with the segregation energy counted)", "methods_and_checks": ["r²SCAN forms and saddles in the DFT code, from a learned potential's search, with the other methods as single points on those structures, scaled to their own lattices. They're at 0 K, with one defect in a small periodic cell. Each activation energy counts from the lowest state in its own cell, so a boundary that binds the mover can have a higher one than the crystal and still carry more. H, B, C, N and O were made to travel only as interstitials. This sort missed its lab check, of activation energies in metals. Differences between guests in one metal were off by 0.41 eV, or 148% of their measured size. Differences between metals' self-diffusion were off by 0.50 eV, or 54% of their measured size. Most guests' measurements are of the triple product, which includes segregation, and were compared with the route's top over the guest in the perfect crystal. The median of three of our higher-energy boundaries stood for a polycrystal. Each was taken in its easiest direction, though a real polycrystal needs the harder ones too."], "members": [{"member": "Cu (fcc)", "r²SCAN": -1.08, "PBEsol": -1.12, "RPBE": -0.94}, {"member": "Mo (bcc)", "r²SCAN": -4.5, "PBEsol": -4.16, "RPBE": -4.06}], "agreement": {"margin": 0.05, "all methods": {"on_each_member's_sign": {"agree": 2, "disagree": 0}, "on_each_pair's_order": {"agree": 1, "disagree": 0}}, "PBEsol against r²SCAN": {"on_each_member's_sign": {"agree": 2, "disagree": 0}, "on_each_pair's_order": {"agree": 1, "disagree": 0}, "mean_difference": 0.15, "mean_absolute_difference_as_percent_of_the_mean_size": 6.8, "mean_absolute_difference_in_changes_between_members_as_percent_of_their_mean_size": 11.1}, "RPBE against r²SCAN": {"on_each_member's_sign": {"agree": 2, "disagree": 0}, "on_each_pair's_order": {"agree": 1, "disagree": 0}, "mean_difference": 0.29, "mean_absolute_difference_as_percent_of_the_mean_size": 10.4, "mean_absolute_difference_in_changes_between_members_as_percent_of_their_mean_size": 8.8}}}]}